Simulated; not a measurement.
{"property": "nucleation of a metal on a surface: a small cluster, flat against heaped", "metal": "Mn", "atoms": 6, "substrate": "Ag(111)", "series": ["Mn clusters on Ag(111), by the number of atoms", "Clusters of 6 atoms on Ag(111), by the metal", "Clusters of 6 Mn atoms, by the substrate"], "slab": "The slab was cut from the bulk crystal, and its lowest 32 atoms are held. Its cell has 64 atoms.", "method": "Plane-wave PAW DFT, with a dipole correction, a 3×3 k-mesh and 0.15 eV of Gaussian smearing, from which the energies are extrapolated to none. r²SCAN+rVV10 (cutoff 510 eV) chose the structures. RPBE (420 eV) and PBEsol (420 eV) relaxed those again wherever they give a value, with no wider search. Each of these has its own lattice constant. In the DFT code each final energy had a search for lower electronic states with collinear spins, which doesn't try every magnetic order. There is no spin–orbit, zero-point or thermal term, and no vibrations were calculated. The free atom is in each method's lowest state, which needn't be the real atom's.", "search": "The learned potentials PET-MAD-S v1.6.0 and PET-OMat-S v1.0.0 (with D3) relaxed 240 random, grown and altered starts, and any that split or came within 4.3 Å of its periodic image was dropped. r²SCAN+rVV10 at 450 eV on a 2×2 k-mesh shifted off Γ began to relax 18 of their low structures, and went on with 8, of which 3 had the full settings. A potential also chose some of the relaxations' steps, but every structure here ends on DFT's own forces (at most 0.06 eV/Å, or 0.08 in the other relaxed methods).", "definitions": "A cluster is heaped if an atom sits on top of others, or stands over 1.2 Å above one and clearly further from the slab, so an upright one counts. Any other is called flat, and can be tilted, puckered or even three-dimensional. Either may be a saddle. One under which a bond of the slab has parted counts apart, as reacted. Reactions, alloying and defects weren't searched for. But for their difference, the energies are of the lower of flat and heaped, and a positive binding is a gain.", "known_errors": "This method missed our own marks against measurements. In r²SCAN+rVV10, dimers' binding on metals had a median error of 47% (0.09 eV; always guessing the measured median gives 34%), too strong in 6 of 14, with the right sign in 10 of 11 changes over 0.1 eV. Lone atoms' binding, nearly all on metals, had a median error of 26% (0.53 eV; always guessing the measured median gives 15%), too strong in 21 of 26, with the right sign in 48 of 62 changes over 0.1 eV. Whether the flat cluster of six is the lower gave the observed wetting in 50 of 59 pairs, and wrongly said 'wets' in 9 and 'does not wet' in 0, while guessing that metals alone are wetted gets 50. No nitride, silica or passivated face was among these. A search of twice the effort from another seed, on 25 random pairs of this sort, ended over 0.1 eV lower for 8 of 129 structures and as much higher for 1 (by at most 1.2 eV, or 11% of that one's binding against free atoms). It found 6 forms that the first hadn't, and missed 3. With a denser mesh (and a metal one layer thicker) or a wider sheet, the binding per atom of 12 clusters of four against free atoms moved by at most 0.09 eV (2%). Heaped less flat moved by at most 0.11 eV (10% of its mean size), but for one case whose new search missed the lowest heap, by 2.0 eV.", "energies_eV": {"heaped less flat, for the whole cluster (positive if flat is lower)": {"r²SCAN+rVV10": 0.16, "RPBE": -0.02, "PBEsol": 0.04}, "binding per atom, against lone adatoms": {"r²SCAN+rVV10": 0.52, "RPBE": 0.59, "PBEsol": 0.61}, "binding of the last atom, against a lone adatom": {"r²SCAN+rVV10": 0.71, "RPBE": 0.82, "PBEsol": 0.86}, "binding per atom, against free atoms": {"r²SCAN+rVV10": 2.53, "RPBE": 2.0, "PBEsol": 2.92}, "binding against two clusters, of 4 and 2 atoms": {"r²SCAN+rVV10": 1.23, "RPBE": 1.3, "PBEsol": 1.5}, "binding against two clusters, of 3 and 3 atoms": {"r²SCAN+rVV10": 1.08, "RPBE": 1.21, "PBEsol": 1.4}}, "agreement_on_the_sign": {"heaped less flat, for the whole cluster (positive if flat is lower)": "too close to tell, as a value is within 0.05 eV of zero", "binding per atom, against lone adatoms": "all 3 methods agree"}, "structures_in_r²SCAN+rVV10": {"surface_cell_ang": [[11.53, 0.0], [5.77, 9.99]], "flat": {"shape": "planar", "raised_atoms": 0, "distances_between_neighbours_ang": [2.67, 2.75, 2.76, 2.79, 2.79, 2.8, 2.81, 2.83, 2.85], "each_atom's_nearest_in_the_slab_ang": ["Ag 2.70, Ag 2.71, Ag 2.76", "Ag 2.78, Ag 2.80, Ag 2.82", "Ag 2.73, Ag 2.73, Ag 2.79", "Ag 2.77, Ag 2.81, Ag 2.83", "Ag 2.70, Ag 2.73, Ag 2.77", "Ag 2.73, Ag 2.75, Ag 2.76"], "heights_over_the_clean_slab's_highest_atom_but_H_ang": [2.13, 2.21, 2.15, 2.21, 2.16, 2.13], "largest_move_of_a_slab_atom_but_H_ang": 0.11, "bader_charge_e": 1.99, "atoms'_Hirshfeld_moments_muB": [4.7, -4.5, 4.6, 4.5, -4.8, -4.5], "moment_of_the_cell_muB": -0.2, "work_function_eV": 3.94, "binding_within_the_cluster_lifted_off_and_frozen_eV": 6.01, "binding_of_that_frozen_cluster_to_the_slab_eV": 9.2, "distance_to_its_periodic_image_ang": 5.2, "atoms_from_its_middle_ang": ["Mn 0.73 3.58 -0.04", "Mn -0.71 1.18 0.04", "Mn -2.16 -1.25 -0.01", "Mn 0.63 -1.13 0.05", "Mn -0.62 -3.59 -0.01", "Mn 2.14 1.21 -0.03"], "nearest_slab_atoms_ang": ["Ag -0.79 2.90 -2.16", "Ag -0.73 -2.09 -2.25", "Ag 2.22 2.91 -2.19", "Ag -2.22 0.42 -2.17", "Ag 0.73 -4.62 -2.14", "Ag 3.64 0.37 -2.15", "Ag -3.65 -2.12 -2.14", "Ag 0.71 5.39 -2.12", "Ag 0.73 0.41 -2.26", "Ag -2.19 -4.60 -2.06", "Ag 2.16 -2.12 -2.08"]}, "heaped": {"shape": "three-dimensional", "raised_atoms": 1, "distances_between_neighbours_ang": [2.59, 2.61, 2.64, 2.76, 2.78, 2.79, 2.82, 2.87, 2.92, 3.05], "each_atom's_nearest_in_the_slab_ang": ["Ag 2.70, Ag 2.73, Ag 2.76", "Ag 2.70, Ag 2.72, Ag 2.78", "Ag 2.63, Ag 2.71, Ag 3.01", "Ag 2.67, Ag 2.77, Ag 2.85", "Ag 3.33", "Ag 2.64, Ag 2.77, Ag 2.83"], "heights_over_the_clean_slab's_highest_atom_but_H_ang": [2.09, 2.17, 2.17, 2.16, 3.23, 2.15], "largest_move_of_a_slab_atom_but_H_ang": 0.14, "bader_charge_e": 1.87, "atoms'_Hirshfeld_moments_muB": [4.6, 4.6, 4.6, -4.6, -4.4, -4.6], "moment_of_the_cell_muB": 0.3, "work_function_eV": 3.9, "binding_within_the_cluster_lifted_off_and_frozen_eV": 6.74, "binding_of_that_frozen_cluster_to_the_slab_eV": 8.3, "distance_to_its_periodic_image_ang": 6.7, "atoms_from_its_middle_ang": ["Mn -2.06 1.23 -0.24", "Mn 2.27 0.32 -0.16", "Mn -1.70 -1.80 -0.16", "Mn 0.55 2.53 -0.17", "Mn -0.09 0.00 0.91", "Mn 1.03 -2.27 -0.18"], "nearest_slab_atoms_ang": ["Ag -2.21 -0.49 -2.39", "Ag 2.26 -3.10 -2.37", "Ag -0.71 1.98 -2.45", "Ag 3.65 -0.59 -2.29", "Ag -0.65 -3.10 -2.30", "Ag 2.23 1.99 -2.31", "Ag -3.64 1.98 -2.33", "Ag 0.69 -0.52 -2.29", "Ag 0.78 4.46 -2.25", "Ag -3.52 -3.02 -2.23"]}}, "lone_adatom": {"binding_against_the_free_atom_eV": {"r²SCAN+rVV10": 2.02, "RPBE": 1.41, "PBEsol": 2.3}, "in_r²SCAN+rVV10": {"each_atom's_nearest_in_the_slab_ang": ["Ag 2.67, Ag 2.67, Ag 2.67"], "heights_over_the_clean_slab's_highest_atom_but_H_ang": [2.03], "largest_move_of_a_slab_atom_but_H_ang": 0.05, "bader_charge_e": 0.56, "atoms'_Hirshfeld_moments_muB": [5.0], "moment_of_the_cell_muB": 5.2, "work_function_eV": 4.0}}, "free_atom's_unpaired_electrons": {"r²SCAN+rVV10": 5.0, "RPBE": 5.0, "PBEsol": 5.0}, "clean_slab_in_r²SCAN+rVV10": {"work_function_eV": 4.53}, "other_runs": "Those of the lone adatom, the clean slab and the other references are in this pair's record of two atoms, and each smaller cluster's in its own.", "run_times": ["search for a cluster's structures on the learned potential PET-MAD-S v1.6.0 (70 atoms): 732 s on 8 vCPUs (AMD EPYC).", "search for a cluster's structures on the learned potential PET-OMat-S v1.0.0 (70 atoms): 251 s on 8 vCPUs (AMD EPYC).", "r²SCAN+rVV10 points of a first look at a cluster (first steps chosen on PET-MAD-S v1.6.0, corrected to them), in the DFT code, 8 runs (70 atoms): 28 to 37 s each on one H100.", "r²SCAN+rVV10 points of a first look at a cluster (first steps chosen on PET-OMat-S v1.0.0, corrected to them), in the DFT code, 10 runs (70 atoms): 22 to 24 s each on one H100.", "r²SCAN+rVV10 points that relax a cluster (first steps chosen on PET-OMat-S v1.0.0, corrected to them), in the DFT code, 5 runs (70 atoms): 16 to 36 s each on one H100.", "r²SCAN+rVV10 points that relax a cluster, with the search for lower states (first steps chosen on PET-OMat-S v1.0.0, corrected to them), in the DFT code, 3 runs (70 atoms): 82 to 86 s each on one H100.", "RPBE points that relax a cluster, with the search for lower states (first steps chosen on PET-OMat-S v1.0.0, corrected to them), in the DFT code, 2 runs (70 atoms): 55 to 61 s each on one H100.", "PBEsol points that relax a cluster, with the search for lower states (first steps chosen on PET-OMat-S v1.0.0, corrected to them), in the DFT code, 2 runs (70 atoms): 68 to 78 s each on one H100.", "r²SCAN+rVV10 single points of a cluster lifted off its slab, with the search for lower states, in the DFT code, 2 runs (6 atoms): 16 to 24 s each on one H100."]}